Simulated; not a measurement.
{"formula": "Ca4AcO(BO3)3", "space_group": "Cm", "property": "orbital make-up of the electronic states", "method": {"name": "r²SCAN, with Löwdin's projections of the states", "program": "our DFT code", "known_error": "In our tests on 61 crystals, our DFT code and VASP agreed within 0.05 eV on a centre and 1 point on a share nine times in ten, but another choice of orbitals often changes a share by 10 to 60% of itself, and typically moves a centre by 0.1 eV, or by 0.3 for an early metal's d and 0.7 for a metal's p."}, "notes": ["Our DFT code projects the states on free atoms' orbitals, made orthogonal by Löwdin's method, and our own script averages over energy, so counts and shares are approximate.", "A shell's centre is the mean energy of the middle 80% of its filled states, over all its element's atoms, and its marks are the means around their 10% and 90% points. Its count includes its share of the bonds, so a formally empty shell has one too.", "What a shell has below the lowest energy that is counted, as in the 2s bands of N, O and F, is left out, so its count can be short.", "Energies are from the valence-band top, and states are counted down to −12 eV. A shell may have gaps between its marks, so its centre is a mean and needn't be a level. Weight in a distant band can pull a mark far out, and the centre too.", "The shares of the highest filled and the lowest empty state are means over any states that are degenerate with them. Those within 0.3 eV can differ, since a flatter band nearby can outweigh that state.", "The empty d shell of Ca is projected on for the shares, and not for the counts.", "The d shells of Ca and Ac are wide enough to take in part of the neighbours' states, so their weight in the filled states can be too high.", "The f shell of Ac is empty in the free atom, so its count is mixed in from other states, and its weight in the filled states depends much on the projection.", "The values leave out spin–orbit coupling.", "The remaining notes are on the crystal's structure and ground state.", "The gap in r²SCAN is typically 20 to 30% too narrow, by our tests."], "caution": "Some of these results are doubtful; see the notes after them.", "values": {"filled_shells": {"Ac 6d": {"electrons_per_atom": 1.1, "centre_eV": -2.33, "lower_mark_eV": -5.2, "upper_mark_eV": -0.7}, "Ac 5f": {"electrons_per_atom": 0.5, "centre_eV": -1.82, "lower_mark_eV": -5.5, "upper_mark_eV": -0.4}, "B 2p": {"electrons_per_atom": 1.1, "centre_eV": -4.16, "lower_mark_eV": -4.7, "upper_mark_eV": -3.4}, "O 2p": {"electrons_per_atom": 5.1, "centre_eV": -2.34, "lower_mark_eV": -5.0, "upper_mark_eV": -0.5}}, "shares_within_0.3_eV_of_the_valence_band_top_percent": {"O 2p": 92, "Ca 3d": 2, "Ac 5f": 1, "Ac 6d": 1, "the rest": 3}, "shares_within_0.3_eV_of_the_conduction_band_bottom_percent": {"Ca 3d": 21, "Ac 6d": 13, "O 2p": 5, "B 2p": 2, "Ac 5f": 1, "the rest": 58}, "shares_of_the_highest_filled_state_percent": {"O 2p": 96, "Ca 3d": 1, "the rest": 2}, "shares_of_the_lowest_empty_state_percent": {"Ca 3d": 13, "O 2p": 1, "Ac 6d": 1, "B 2p": 1, "Ac 5f": 1, "the rest": 83}}, "structure": {"cell": {"a": 8.229, "b": 16.082, "c": 3.671, "beta": 101.29}, "sites": [["Ca", "4b", 0, 0.1152, 0], ["Ca", "4b", 0.1326, 0.3196, 0.3424], ["Ac", "2a", 0.3515, 0, 0.6611], ["B", "2a", 0.7469, 0, 0.3784], ["B", "4b", 0.3139, 0.1973, 0.7586], ["O", "2a", 0.1624, 0, 0.0748], ["O", "2a", 0.5757, 0, 0.2784], ["O", "4b", 0.165, 0.1679, 0.5586], ["O", "4b", 0.3176, 0.2722, 0.9404], ["O", "4b", 0.3299, 0.4251, 0.4276], ["O", "4b", 0.4582, 0.152, 0.7697]], "relaxed_in": "r²SCAN", "starting_structure": "a guess, made by putting other elements into another crystal's structure, and relaxing or resizing it with learned potentials"}, "ground_state": {"method": "r²SCAN", "program": "our DFT code", "energy_above_hull_meV_per_atom": 22, "magnetic_order": "none"}, "notes_on_the_results": {"notes": ["The rest of the states lies in shells that aren't named, such as most elements' outer s, or in no orbital, as between the atoms. At the conduction-band bottom it is so large that the named shells are a poor description. Most metals' empty p shells aren't projected on, so their neighbours' counts and shares take in part of that weight."]}, "run_times": {"this_property": ["Our DFT code, r²SCAN single point with density of states, 2 runs (18 atoms, 112 k-points, 960-point k-mesh for the density of states): 50 s to 2.5 min each on 16 vCPUs.", "Of these, the runs added for the analysis of the shells (methods run: r²SCAN) used 13 vCPU-minutes.", "Of these, the runs added for the analysis of the band edges (methods run: r²SCAN) used 39 vCPU-minutes.", "A calculation may also rest on runs that weren't added for it."]}}